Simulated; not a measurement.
{"series": "Pairs of Zr on a site of La with a defect on a site of O in hexagonal La2O3, at the charge +1", "what_changes": "the partner", "about": "These values are gathered from the members' own records, and the series may have further members that aren't given here. A pair of members is compared in the methods that have both. The methods disagree on it if two put it in opposite orders, each by more than any stated margin, and it's otherwise too close to tell if one is within that margin. Signs are counted likewise. A percentage is null where the mean size is within the margin. Agreement between methods doesn't show that they're right.", "quantities": [{"quantity": "the relaxation volume with the Fermi level tied to the conduction band's edge, in Å³", "methods_and_checks": ["Plane-wave PAW DFT, from supercells' stresses, with each method on its own lattice. Against measurements, and as a share of their mean size, HSE06 missed the volumes of 12 dopants in Si, Ge, GaAs and diamond by 20% on average, the pressure shifts of 16 levels in Si, Ge, GaAs and InP by 19%, and the traceless dipoles of 6 defects in Si and diamond by 26%, with every clear sign right. Most of those levels' shifts are largely the band's own. No other host was checked, and so no oxide or nitride."], "members": [{"member": "F on a site of O", "HSE06": -0.2, "DD-r²SCAN": -2.0, "r²SCAN": -2.0}, {"member": "a vacancy of O", "HSE06": -1.9, "DD-r²SCAN": -3.0, "r²SCAN": -3.1}], "agreement": {"margin": 0.7, "all methods": {"on_each_member's_sign": {"agree": 1, "disagree": 0, "too_close_to_tell": 1}, "on_each_pair's_order": {"agree": 1, "disagree": 0}}, "DD-r²SCAN against HSE06": {"on_each_member's_sign": {"agree": 1, "disagree": 0, "too_close_to_tell": 1}, "on_each_pair's_order": {"agree": 1, "disagree": 0}, "mean_difference": -1.45, "mean_absolute_difference_as_percent_of_the_mean_size": 138.1, "mean_absolute_difference_in_changes_between_members_as_percent_of_their_mean_size": 41.2}, "r²SCAN against HSE06": {"on_each_member's_sign": {"agree": 1, "disagree": 0, "too_close_to_tell": 1}, "on_each_pair's_order": {"agree": 1, "disagree": 0}, "mean_difference": -1.5, "mean_absolute_difference_as_percent_of_the_mean_size": 142.9, "mean_absolute_difference_in_changes_between_members_as_percent_of_their_mean_size": 35.3}}}]}